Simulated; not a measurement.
{"property": "nucleation of a metal on a surface: a small cluster, flat against heaped", "metal": "Cu", "atoms": 3, "substrate": "bare β-Si₃N₄(0001)", "series": ["Cu clusters on bare β-Si₃N₄(0001), by the number of atoms", "Clusters of 3 atoms on bare β-Si₃N₄(0001), by the metal", "Clusters of 3 Cu atoms, by the substrate"], "slab": "The slab was cut from the bulk crystal, with five atomic planes. Its lowest layers are held at the bulk's places, and their cut bonds are capped with H. Its top was annealed with the learned potential PET-MAD-S 1.6, and r²SCAN+rVV10 then chose among several forms. Its cell has 123 atoms. This is the cleaved face, whose threefold Si and twofold N atoms have states in the gap. The crystal's own narrow channels run straight through the slab, to its held back. So a structure in which the slab's atoms have moved far can count some of that gain as binding.", "method": "Plane-wave PAW DFT, with a dipole correction, a 2×2 k-mesh and 0.03 eV of Gaussian smearing, from which the energies are extrapolated to none. r²SCAN+rVV10 (cutoff 510 eV) chose the structures. PBEsol (510 eV) and rev-vdW-DF2 (510 eV) relaxed those again wherever they give a value, with no wider search. All are on r²SCAN+rVV10's lattice. In the DFT code each final energy had a search for lower electronic states with collinear spins, which doesn't try every magnetic order. There is no spin–orbit, zero-point or thermal term, and no vibrations were calculated. The free atom is in each method's lowest state, which needn't be the real atom's.", "search": "The learned potentials PET-MAD-S v1.6.0 and PET-OMat-S v1.0.0 (with D3) and a third one relaxed 370 random, grown and altered starts, and any that split or came within 4.3 Å of its periodic image was dropped. r²SCAN+rVV10 at 450 eV on a 1×1 k-mesh shifted off Γ began to relax 11 of their low structures, and went on with 6, of which 3 had the full settings. A potential also chose some of the relaxations' steps, but every structure here ends on DFT's own forces (at most 0.06 eV/Å, or 0.08 in the other relaxed methods).", "definitions": "A cluster is heaped if an atom sits on top of others, or stands over 1.2 Å above one and clearly further from the slab, so an upright one counts. Any other is called flat, and can be tilted, puckered or even three-dimensional. Either may be a saddle. One under which a bond of the slab has parted counts apart, as reacted. Reactions, alloying and defects weren't searched for. But for their difference, the energies are of the lower of flat and heaped, and a positive binding is a gain.", "known_errors": "This method missed our own marks against measurements. In r²SCAN+rVV10, dimers' binding on metals had a median error of 47% (0.09 eV; always guessing the measured median gives 34%), too strong in 6 of 14, with the right sign in 10 of 11 changes over 0.1 eV. Lone atoms' binding, nearly all on metals, had a median error of 26% (0.53 eV; always guessing the measured median gives 15%), too strong in 21 of 26, with the right sign in 48 of 62 changes over 0.1 eV. Whether the flat cluster of six is the lower gave the observed wetting in 50 of 59 pairs, and wrongly said 'wets' in 9 and 'does not wet' in 0, while guessing that metals alone are wetted gets 50. No nitride, silica or passivated face was among these. A search of twice the effort from another seed, on 25 random pairs of this sort, ended over 0.1 eV lower for 8 of 129 structures and as much higher for 1 (by at most 1.2 eV, or 11% of that one's binding against free atoms). It found 6 forms that the first hadn't, and missed 3. With a denser mesh (and a metal one layer thicker) or a wider sheet, the binding per atom of 12 clusters of four against free atoms moved by at most 0.09 eV (2%). Heaped less flat moved by at most 0.11 eV (10% of its mean size), but for one case whose new search missed the lowest heap, by 2.0 eV.", "energies_eV": {"binding per atom, against lone adatoms": {"r²SCAN+rVV10": 0.09, "PBEsol": 0.09, "rev-vdW-DF2": 0.18}, "binding of the last atom, against a lone adatom": {"r²SCAN+rVV10": 0.19, "PBEsol": 0.05, "rev-vdW-DF2": 0.17}, "energy per atom over the bulk metal": {"r²SCAN+rVV10": 0.37, "PBEsol": 0.38, "rev-vdW-DF2": 0.3}, "binding per atom, against free atoms": {"r²SCAN+rVV10": 3.77, "PBEsol": 3.7, "rev-vdW-DF2": 3.3}}, "agreement_on_the_sign": {"binding per atom, against lone adatoms": "all 3 methods agree"}, "forms_not_found": {"heaped": "Of the heaped structures that r²SCAN+rVV10 followed, 3 became flat."}, "structures_in_r²SCAN+rVV10": {"surface_cell_ang": [[13.16, 0.0], [-6.58, 11.4]], "flat": {"shape": "planar", "raised_atoms": 0, "distances_between_neighbours_ang": [2.46, 2.46, 2.46], "each_atom's_nearest_in_the_slab_ang": ["N 1.89", "N 1.89", "N 1.89"], "heights_over_the_clean_slab's_highest_atom_but_H_ang": [0.97, 0.97, 0.97], "largest_move_of_a_slab_atom_but_H_ang": 0.32, "bader_charge_e": 0.7, "atoms'_Hirshfeld_moments_muB": [0.5, 0.5, 0.5], "moment_of_the_cell_muB": 3.0, "highest_filled_and_lowest_empty_level_on_the_mesh_from_the_vacuum_eV": [-5.64, -4.87], "binding_within_the_cluster_lifted_off_and_frozen_eV": 3.73, "binding_of_that_frozen_cluster_to_the_slab_eV": 7.57, "distance_to_its_periodic_image_ang": 11.0, "atoms_from_its_middle_ang": ["Cu -0.81 1.17 0.00", "Cu -0.61 -1.28 0.00", "Cu 1.41 0.11 0.00"], "nearest_slab_atoms_ang": ["N -0.25 2.48 -1.24", "N 2.27 -1.02 -1.24", "N -2.02 -1.45 -1.24", "Si 1.16 -2.29 -1.21", "Si -2.56 0.15 -1.21", "Si 1.41 2.15 -1.21", "Si -1.52 -2.26 -2.66", "Si -1.20 2.45 -2.66", "Si 2.72 -0.18 -2.66", "N 0.22 -2.42 -2.68", "N -2.21 1.02 -2.68", "N 1.99 1.40 -2.68"]}}, "lone_adatom": {"binding_against_the_free_atom_eV": {"r²SCAN+rVV10": 3.68, "PBEsol": 3.6, "rev-vdW-DF2": 3.12}, "in_r²SCAN+rVV10": {"each_atom's_nearest_in_the_slab_ang": ["N 1.97, N 2.01"], "heights_over_the_clean_slab's_highest_atom_but_H_ang": [0.05], "largest_move_of_a_slab_atom_but_H_ang": 0.39, "bader_charge_e": 0.6, "atoms'_Hirshfeld_moments_muB": [0.0], "moment_of_the_cell_muB": 1.0, "highest_filled_and_lowest_empty_level_on_the_mesh_from_the_vacuum_eV": [-5.14, -3.83]}}, "free_atom's_unpaired_electrons": {"r²SCAN+rVV10": 1.0, "PBEsol": 1.0, "rev-vdW-DF2": 1.0, "HSE06+D3(BJ)": 1.0}, "bulk_metal_cohesive_energy_eV": {"r²SCAN+rVV10": 4.14, "PBEsol": 4.08, "rev-vdW-DF2": 3.6}, "clean_slab_in_r²SCAN+rVV10": {"band_edges_from_the_vacuum_on_a_3x3_mesh_through_Gamma_eV": [-6.19, -3.34]}, "other_runs": "Those of the lone adatom, the clean slab and the other references are in this pair's record of two atoms, and each smaller cluster's in its own.", "run_times": ["relaxations with a learned potential, and not DFT, 4 runs (126 atoms): 1 to 21 s each on one shared H100.", "search for a cluster's structures on the learned potential PET-MAD-S v1.6.0 (126 atoms): 1,028 s on 8 vCPUs (AMD EPYC).", "search for a cluster's structures on the learned potential PET-OMat-S v1.0.0 (126 atoms): 699 s on 8 vCPUs (AMD EPYC).", "r²SCAN+rVV10 points of a first look at a cluster, in the DFT code, 4 runs (126 atoms): 148 to 272 s each on 8 vCPUs (Intel Xeon).", "r²SCAN+rVV10 points of a first look at a cluster (first steps chosen on PET-MAD-S v1.6.0, corrected to them), in the DFT code, 3 runs (126 atoms): 93 to 219 s each on 8 vCPUs (AMD EPYC, Intel Xeon).", "r²SCAN+rVV10 points of a first look at a cluster (first steps chosen on PET-OMat-S v1.0.0, corrected to them), in the DFT code, 4 runs (126 atoms): 130 to 252 s each on 8 vCPUs (AMD EPYC, Intel Xeon).", "r²SCAN+rVV10 points that relax a cluster (first steps chosen on PET-MAD-S v1.6.0, corrected to them), in the DFT code, 3 runs (126 atoms): 207 to 445 s each on 8 vCPUs (AMD EPYC, Intel Xeon).", "r²SCAN+rVV10 points that relax a cluster (first steps chosen on PET-OMat-S v1.0.0, corrected to them), in the DFT code, 3 runs (126 atoms): 114 to 579 s each on 8 vCPUs (AMD EPYC, Intel Xeon).", "r²SCAN+rVV10 points that relax a cluster, with the search for lower states (first steps chosen on PET-MAD-S v1.6.0, corrected to them), in the DFT code, 2 runs (126 atoms): 526 to 3,863 s each on 16 vCPUs (AMD EPYC, Intel Xeon).", "r²SCAN+rVV10 points that relax a cluster, with the search for lower states (first steps chosen on PET-OMat-S v1.0.0, corrected to them), in the DFT code (126 atoms): 1,437 s on 16 vCPUs (Intel Xeon).", "PBEsol points that relax a cluster, with the search for lower states (first steps chosen on PET-MAD-S v1.6.0, corrected to them), in the DFT code (126 atoms): 613 s on 16 vCPUs (Intel Xeon).", "rev-vdW-DF2 points that relax a cluster, with the search for lower states (first steps chosen on PET-MAD-S v1.6.0, corrected to them), in the DFT code (126 atoms): 568 s on 16 vCPUs (AMD EPYC).", "r²SCAN+rVV10 single points of a cluster lifted off its slab, with the search for lower states, in the DFT code (3 atoms): 58 s on 8 vCPUs (AMD EPYC)."]}